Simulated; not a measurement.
{"series": "Mo at the Σ7 (321)[-111] symmetric tilt boundary of fcc metals", "what_changes": "the host", "about": "These values are gathered from the members' own records, and the series may have further members that aren't given here. A pair of members is compared in the methods that have both. The methods disagree on it if two put it in opposite orders, each by more than any stated margin, and it's otherwise too close to tell if one is within that margin. Signs are counted likewise. A percentage is null where the mean size is within the margin. Agreement between methods doesn't show that they're right.", "quantities": [{"quantity": "segregation energy, in eV: the guest's lowest form at the boundary less its lowest in the bulk, so negative where it's bound", "methods_and_checks": ["r²SCAN relaxations, from a learned potential's search, with the other methods as single points on those structures, scaled to their own lattices. They're at 0 K, with one guest in a small periodic cell. In our tests on 14 cases in metals, twice the area moved the lowest segregation energy by 0.04 eV on average (6% of the mean size, and at most 0.20 eV), and the change in the work of separation by 0.05 eV on average (5% of the mean size, and at most 0.39 eV). Harder searches on other potentials found a form over 0.05 eV lower, in the bulk or at the boundary, in none of 40 random cases, and on the faces in 1 of 40. This sort missed its lab check, of segregation energies in metals. Differences between guests' enthalpies in one metal were off by 0.43 eV, or 139% of their measured size. The median of three of our higher-energy boundaries stood for a polycrystal. Ours is the lowest site's energy at 0 K, while a measurement is made hot, and averages over many sites."], "members": [{"member": "Rh", "r²SCAN": -0.02, "PBEsol": -0.02, "RPBE": -0.02}, {"member": "Ir", "r²SCAN": -0.01, "PBEsol": -0.01, "RPBE": -0.01}], "agreement": {"margin": 0.05, "all methods": {"on_each_member's_sign": {"agree": 0, "disagree": 0, "too_close_to_tell": 2}, "on_each_pair's_order": {"agree": 0, "disagree": 0, "too_close_to_tell": 1}}, "PBEsol against r²SCAN": {"on_each_member's_sign": {"agree": 0, "disagree": 0, "too_close_to_tell": 2}, "on_each_pair's_order": {"agree": 0, "disagree": 0, "too_close_to_tell": 1}, "mean_difference": 0.0, "mean_absolute_difference_as_percent_of_the_mean_size": null, "mean_absolute_difference_in_changes_between_members_as_percent_of_their_mean_size": null}, "RPBE against r²SCAN": {"on_each_member's_sign": {"agree": 0, "disagree": 0, "too_close_to_tell": 2}, "on_each_pair's_order": {"agree": 0, "disagree": 0, "too_close_to_tell": 1}, "mean_difference": 0.0, "mean_absolute_difference_as_percent_of_the_mean_size": null, "mean_absolute_difference_in_changes_between_members_as_percent_of_their_mean_size": null}}}, {"quantity": "change in the ideal work of separation, in eV for each guest, when the boundary is parted into two free faces, with the guest in its lowest form on or just under either face", "methods_and_checks": ["r²SCAN relaxations, from a learned potential's search, with the other methods as single points on those structures, scaled to their own lattices. They're at 0 K, with one guest in a small periodic cell. In our tests on 14 cases in metals, twice the area moved the lowest segregation energy by 0.04 eV on average (6% of the mean size, and at most 0.20 eV), and the change in the work of separation by 0.05 eV on average (5% of the mean size, and at most 0.39 eV). Harder searches on other potentials found a form over 0.05 eV lower, in the bulk or at the boundary, in none of 40 random cases, and on the faces in 1 of 40. This sort passed its lab check, of the sign of a guest's effect on cohesion in metals. Most of those measurements are loose, and the size of the change is unchecked."], "members": [{"member": "Rh", "note": "In r²SCAN, on the faces, the cell without the guest is magnetic, which may be an artefact.", "r²SCAN": -0.23, "PBEsol": -0.24, "RPBE": -0.23}, {"member": "Ir", "r²SCAN": -0.24, "PBEsol": -0.24, "RPBE": -0.23}], "agreement": {"margin": 0.05, "all methods": {"on_each_member's_sign": {"agree": 2, "disagree": 0}, "on_each_pair's_order": {"agree": 0, "disagree": 0, "too_close_to_tell": 1}}, "PBEsol against r²SCAN": {"on_each_member's_sign": {"agree": 2, "disagree": 0}, "on_each_pair's_order": {"agree": 0, "disagree": 0, "too_close_to_tell": 1}, "mean_difference": -0.005, "mean_absolute_difference_as_percent_of_the_mean_size": 2.1, "mean_absolute_difference_in_changes_between_members_as_percent_of_their_mean_size": null}, "RPBE against r²SCAN": {"on_each_member's_sign": {"agree": 2, "disagree": 0}, "on_each_pair's_order": {"agree": 0, "disagree": 0, "too_close_to_tell": 1}, "mean_difference": 0.005, "mean_absolute_difference_as_percent_of_the_mean_size": 2.1, "mean_absolute_difference_in_changes_between_members_as_percent_of_their_mean_size": null}}}]}